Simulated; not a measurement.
{"series": "added HCl, on hydroxylated α-Al₂O₃(0001), with 15.3 bridging OH per nm²", "what_changes": "the coverage", "about": "These values are gathered from the members' own records, and the series may have further members that aren't given here. A pair of members is compared in the methods that have both. The methods disagree on it if two put it in opposite orders, each by more than any stated margin, and it's otherwise too close to tell if one is within that margin. Signs are counted likewise. A percentage is null where the mean size is within the margin. Agreement between methods doesn't show that they're right.", "quantities": [{"quantity": "the mean energy of HCl(g) → HCl(surface, split or whole), in eV", "methods_and_checks": ["r²SCAN+rVV10, on the lowest structures that a search on learned potentials and DFT's relaxations found. A mean or a change counts from the starting surface. RPBE, rev-vdW-DF2 and HSE06 are single points on the r²SCAN+rVV10 structures and lattice, and of those only rev-vdW-DF2 has dispersion. The cell keeps the untreated lattice, so a modified layer can be strained. Energies have no zero-point, thermal or spin–orbit terms, and none is a barrier. These values haven't been checked against measurements."], "members": [{"member": "0.7 per nm², or 1/7 for each (1×1) cell of the unreconstructed face", "note": "The added atoms lie on the surface, and break none of its back bonds. Still whole: 0 of the 1 HCl. Formed, and still on the surface: 1 H₂O (1 bonded to an atom of the surface).", "r²SCAN+rVV10": -1.04, "RPBE": -0.53, "rev-vdW-DF2": -0.97, "HSE06": -0.82}, {"member": "1.5 per nm², or 2/7 for each (1×1) cell of the unreconstructed face", "note": "The added atoms lie on the surface, and break none of its back bonds. Still whole: 0 of the 2 HCl. Formed, and still on the surface: 2 H₂O (2 bonded to an atom of the surface).", "r²SCAN+rVV10": -0.94, "RPBE": -0.43, "rev-vdW-DF2": -0.88, "HSE06": -0.7}, {"member": "2.9 per nm², or 4/7 for each (1×1) cell of the unreconstructed face", "note": "The added atoms lie on the surface, and break none of its back bonds. Still whole: 1 of the 4 HCl. Formed, and still on the surface: 3 H₂O (3 bonded to an atom of the surface).", "r²SCAN+rVV10": -0.79, "RPBE": -0.31, "rev-vdW-DF2": -0.75, "HSE06": -0.55}, {"member": "4.4 per nm², or 6/7 for each (1×1) cell of the unreconstructed face", "note": "The added atoms lie on the surface, and break none of its back bonds. Still whole: 3 of the 6 HCl. Formed, and still on the surface: 3 H₂O (3 bonded to an atom of the surface).", "r²SCAN+rVV10": -0.72, "RPBE": -0.26, "rev-vdW-DF2": -0.68, "HSE06": -0.47}, {"member": "5.8 per nm², or 8/7 for each (1×1) cell of the unreconstructed face", "note": "The added atoms lie on the surface, and break none of its back bonds. Still whole: 4 of the 8 HCl. Formed, and still on the surface: 4 H₂O (4 bonded to an atom of the surface).", "r²SCAN+rVV10": -0.69, "RPBE": -0.22, "rev-vdW-DF2": -0.65, "HSE06": -0.44}], "agreement": {"margin": 0.03, "all methods": {"on_each_member's_sign": {"agree": 5, "disagree": 0}, "on_each_pair's_order": {"agree": 9, "disagree": 0, "too_close_to_tell": 1}}, "RPBE against r²SCAN+rVV10": {"on_each_member's_sign": {"agree": 5, "disagree": 0}, "on_each_pair's_order": {"agree": 9, "disagree": 0, "too_close_to_tell": 1}, "mean_difference": 0.486, "mean_absolute_difference_as_percent_of_the_mean_size": 58.1, "mean_absolute_difference_in_changes_between_members_as_percent_of_their_mean_size": 15.2}, "rev-vdW-DF2 against r²SCAN+rVV10": {"on_each_member's_sign": {"agree": 5, "disagree": 0}, "on_each_pair's_order": {"agree": 9, "disagree": 0, "too_close_to_tell": 1}, "mean_difference": 0.05, "mean_absolute_difference_as_percent_of_the_mean_size": 6.0, "mean_absolute_difference_in_changes_between_members_as_percent_of_their_mean_size": 8.7}, "HSE06 against r²SCAN+rVV10": {"on_each_member's_sign": {"agree": 5, "disagree": 0}, "on_each_pair's_order": {"agree": 9, "disagree": 0, "too_close_to_tell": 1}, "mean_difference": 0.24, "mean_absolute_difference_as_percent_of_the_mean_size": 28.7, "mean_absolute_difference_in_changes_between_members_as_percent_of_their_mean_size": 7.6}}}, {"quantity": "the rise of the vacuum level over the slab's inside, in eV", "methods_and_checks": ["r²SCAN+rVV10, on the lowest structures that a search on learned potentials and DFT's relaxations found. A mean or a change counts from the starting surface. RPBE, rev-vdW-DF2 and HSE06 are single points on the r²SCAN+rVV10 structures and lattice, and of those only rev-vdW-DF2 has dispersion. The cell keeps the untreated lattice, so a modified layer can be strained. Energies have no zero-point, thermal or spin–orbit terms, and none is a barrier. These values haven't been checked against measurements."], "members": [{"member": "0.7 per nm², or 1/7 for each (1×1) cell of the unreconstructed face", "r²SCAN+rVV10": 1.08, "RPBE": 1.08, "rev-vdW-DF2": 1.05, "HSE06": 1.11}, {"member": "1.5 per nm², or 2/7 for each (1×1) cell of the unreconstructed face", "r²SCAN+rVV10": 1.93, "RPBE": 1.91, "rev-vdW-DF2": 1.86, "HSE06": 1.98}, {"member": "2.9 per nm², or 4/7 for each (1×1) cell of the unreconstructed face", "r²SCAN+rVV10": 2.63, "RPBE": 2.61, "rev-vdW-DF2": 2.53, "HSE06": 2.7}, {"member": "4.4 per nm², or 6/7 for each (1×1) cell of the unreconstructed face", "r²SCAN+rVV10": 2.97, "RPBE": 2.94, "rev-vdW-DF2": 2.84, "HSE06": 3.04}, {"member": "5.8 per nm², or 8/7 for each (1×1) cell of the unreconstructed face", "r²SCAN+rVV10": 3.33, "RPBE": 3.3, "rev-vdW-DF2": 3.19, "HSE06": 3.44}], "agreement": {"margin": 0.03, "all methods": {"on_each_member's_sign": {"agree": 5, "disagree": 0}, "on_each_pair's_order": {"agree": 10, "disagree": 0}}, "RPBE against r²SCAN+rVV10": {"on_each_member's_sign": {"agree": 5, "disagree": 0}, "on_each_pair's_order": {"agree": 10, "disagree": 0}, "mean_difference": -0.02, "mean_absolute_difference_as_percent_of_the_mean_size": 0.8, "mean_absolute_difference_in_changes_between_members_as_percent_of_their_mean_size": 1.3}, "rev-vdW-DF2 against r²SCAN+rVV10": {"on_each_member's_sign": {"agree": 5, "disagree": 0}, "on_each_pair's_order": {"agree": 10, "disagree": 0}, "mean_difference": -0.094, "mean_absolute_difference_as_percent_of_the_mean_size": 3.9, "mean_absolute_difference_in_changes_between_members_as_percent_of_their_mean_size": 5.1}, "HSE06 against r²SCAN+rVV10": {"on_each_member's_sign": {"agree": 5, "disagree": 0}, "on_each_pair's_order": {"agree": 10, "disagree": 0}, "mean_difference": 0.066, "mean_absolute_difference_as_percent_of_the_mean_size": 2.8, "mean_absolute_difference_in_changes_between_members_as_percent_of_their_mean_size": 3.2}}}, {"quantity": "the energy to take off H₂O(g), in eV", "methods_and_checks": ["r²SCAN+rVV10. Each value is one local removal from the lowest structure that a search found, with ligands from within 5 Å. What stays behind was only relaxed, so a value is an upper bound, and can jump by several eV between members with the atom that was within reach and how well its hole heals. All the methods share those structures, so their agreement doesn't make such a jump a trend in etching. None has been checked against a measurement. RPBE, rev-vdW-DF2 and HSE06 are single points on the r²SCAN+rVV10 structures and lattice, and of those only rev-vdW-DF2 has dispersion. The cell keeps the untreated lattice, so a modified layer can be strained. Energies have no zero-point, thermal or spin–orbit terms, and none is a barrier."], "members": [{"member": "0.7 per nm², or 1/7 for each (1×1) cell of the unreconstructed face", "note": "Bonds cut: 2 Al–O. It had 2 of its 2 ligands already.", "r²SCAN+rVV10": 1.4, "RPBE": 0.89, "rev-vdW-DF2": 1.29, "HSE06": 1.13}, {"member": "1.5 per nm², or 2/7 for each (1×1) cell of the unreconstructed face", "note": "Bonds cut: 2 Al–O. It had 2 of its 2 ligands already.", "r²SCAN+rVV10": 1.34, "RPBE": 0.83, "rev-vdW-DF2": 1.25, "HSE06": 1.06}, {"member": "2.9 per nm², or 4/7 for each (1×1) cell of the unreconstructed face", "note": "Bonds cut: 2 Al–O and 1 Cl–H. It had 2 of its 2 ligands already.", "r²SCAN+rVV10": 1.36, "RPBE": 0.77, "rev-vdW-DF2": 1.28, "HSE06": 1.06}, {"member": "4.4 per nm², or 6/7 for each (1×1) cell of the unreconstructed face", "note": "Bonds cut: 2 Al–O and 1 Cl–H. It had 1 of its 2 ligands, and took 1 from other atoms.", "r²SCAN+rVV10": 1.32, "RPBE": 0.85, "rev-vdW-DF2": 1.26, "HSE06": 1.02}, {"member": "5.8 per nm², or 8/7 for each (1×1) cell of the unreconstructed face", "note": "Bonds cut: 2 Al–O. It had 2 of its 2 ligands already.", "r²SCAN+rVV10": 1.39, "RPBE": 0.92, "rev-vdW-DF2": 1.35, "HSE06": 1.09}], "agreement": {"margin": 0.03, "all methods": {"on_each_member's_sign": {"agree": 5, "disagree": 0}, "on_each_pair's_order": {"agree": 2, "disagree": 2, "too_close_to_tell": 6}}, "RPBE against r²SCAN+rVV10": {"on_each_member's_sign": {"agree": 5, "disagree": 0}, "on_each_pair's_order": {"agree": 5, "disagree": 1, "too_close_to_tell": 4}, "mean_difference": -0.51, "mean_absolute_difference_as_percent_of_the_mean_size": 37.4, "mean_absolute_difference_in_changes_between_members_as_percent_of_their_mean_size": 133.3}, "rev-vdW-DF2 against r²SCAN+rVV10": {"on_each_member's_sign": {"agree": 5, "disagree": 0}, "on_each_pair's_order": {"agree": 3, "disagree": 0, "too_close_to_tell": 7}, "mean_difference": -0.076, "mean_absolute_difference_as_percent_of_the_mean_size": 5.6, "mean_absolute_difference_in_changes_between_members_as_percent_of_their_mean_size": 81.0}, "HSE06 against r²SCAN+rVV10": {"on_each_member's_sign": {"agree": 5, "disagree": 0}, "on_each_pair's_order": {"agree": 5, "disagree": 0, "too_close_to_tell": 5}, "mean_difference": -0.29, "mean_absolute_difference_as_percent_of_the_mean_size": 21.3, "mean_absolute_difference_in_changes_between_members_as_percent_of_their_mean_size": 38.1}}}, {"quantity": "the mean energy of HCl(g) → HCl(surface, split or whole), with the RPA, in eV", "methods_and_checks": ["r²SCAN+rVV10, as for the other mean energy. The RPA is exact exchange and the random-phase approximation's correlation on PBEsol's orbitals, in the DFT code, as single points without spin on the r²SCAN+rVV10 structures, and rSE adds renormalised single excitations. The slabs have one shifted k-point, or 2×2 where that needed a large correction, and 10 Å or more of vacuum, and the response a cutoff of 200 eV, with the DFT code's own corrections for the mesh and that cutoff. A 2×2 mesh moved three such energies by at most 2%, and six with large corrections by 1 to 22% (about 0.02 eV at most). 400 eV moved three on Si(100) by about 1%. These values haven't been checked against measurements."], "members": [{"member": "0.7 per nm², or 1/7 for each (1×1) cell of the unreconstructed face", "r²SCAN+rVV10": -1.04, "RPA": -0.74, "RPA+rSE": -0.82}, {"member": "1.5 per nm², or 2/7 for each (1×1) cell of the unreconstructed face", "r²SCAN+rVV10": -0.94, "RPA": -0.62, "RPA+rSE": -0.72}, {"member": "2.9 per nm², or 4/7 for each (1×1) cell of the unreconstructed face", "r²SCAN+rVV10": -0.79, "RPA": -0.5, "RPA+rSE": -0.6}, {"member": "4.4 per nm², or 6/7 for each (1×1) cell of the unreconstructed face", "r²SCAN+rVV10": -0.72, "RPA": -0.45, "RPA+rSE": -0.56}, {"member": "5.8 per nm², or 8/7 for each (1×1) cell of the unreconstructed face", "r²SCAN+rVV10": -0.69, "RPA": -0.43, "RPA+rSE": -0.54}], "agreement": {"margin": 0.03, "all methods": {"on_each_member's_sign": {"agree": 5, "disagree": 0}, "on_each_pair's_order": {"agree": 9, "disagree": 0, "too_close_to_tell": 1}}, "RPA against r²SCAN+rVV10": {"on_each_member's_sign": {"agree": 5, "disagree": 0}, "on_each_pair's_order": {"agree": 9, "disagree": 0, "too_close_to_tell": 1}, "mean_difference": 0.288, "mean_absolute_difference_as_percent_of_the_mean_size": 34.4, "mean_absolute_difference_in_changes_between_members_as_percent_of_their_mean_size": 16.3}, "RPA+rSE against r²SCAN+rVV10": {"on_each_member's_sign": {"agree": 5, "disagree": 0}, "on_each_pair's_order": {"agree": 9, "disagree": 0, "too_close_to_tell": 1}, "mean_difference": 0.188, "mean_absolute_difference_as_percent_of_the_mean_size": 22.5, "mean_absolute_difference_in_changes_between_members_as_percent_of_their_mean_size": 21.7}}}, {"quantity": "the energy to take off AlCl₃(g), in eV", "methods_and_checks": ["r²SCAN+rVV10. Each value is one local removal from the lowest structure that a search found, with ligands from within 5 Å. What stays behind was only relaxed, so a value is an upper bound, and can jump by several eV between members with the atom that was within reach and how well its hole heals. All the methods share those structures, so their agreement doesn't make such a jump a trend in etching. None has been checked against a measurement. RPBE, rev-vdW-DF2 and HSE06 are single points on the r²SCAN+rVV10 structures and lattice, and of those only rev-vdW-DF2 has dispersion. The cell keeps the untreated lattice, so a modified layer can be strained. Energies have no zero-point, thermal or spin–orbit terms, and none is a barrier."], "members": [{"member": "2.9 per nm², or 4/7 for each (1×1) cell of the unreconstructed face", "note": "Bonds cut: 6 Al–O and 2 Cl–H. It had none of its 3 ligands, and took 3 from other atoms.", "r²SCAN+rVV10": 4.1, "RPBE": 2.42, "rev-vdW-DF2": 3.81, "HSE06": 3.34}, {"member": "4.4 per nm², or 6/7 for each (1×1) cell of the unreconstructed face", "note": "Bonds cut: 6 Al–O and 3 Cl–H. It had none of its 3 ligands, and took 3 from other atoms.", "r²SCAN+rVV10": 3.68, "RPBE": 1.8, "rev-vdW-DF2": 3.49, "HSE06": 2.77}, {"member": "5.8 per nm², or 8/7 for each (1×1) cell of the unreconstructed face", "note": "Bonds cut: 6 Al–O and 2 Cl–H. It had none of its 3 ligands, and took 3 from other atoms.", "r²SCAN+rVV10": 3.8, "RPBE": 1.82, "rev-vdW-DF2": 3.62, "HSE06": 2.88}], "agreement": {"margin": 0.03, "all methods": {"on_each_member's_sign": {"agree": 3, "disagree": 0}, "on_each_pair's_order": {"agree": 2, "disagree": 0, "too_close_to_tell": 1}}, "RPBE against r²SCAN+rVV10": {"on_each_member's_sign": {"agree": 3, "disagree": 0}, "on_each_pair's_order": {"agree": 2, "disagree": 0, "too_close_to_tell": 1}, "mean_difference": -1.85, "mean_absolute_difference_as_percent_of_the_mean_size": 47.8, "mean_absolute_difference_in_changes_between_members_as_percent_of_their_mean_size": 71.4}, "rev-vdW-DF2 against r²SCAN+rVV10": {"on_each_member's_sign": {"agree": 3, "disagree": 0}, "on_each_pair's_order": {"agree": 3, "disagree": 0}, "mean_difference": -0.22, "mean_absolute_difference_as_percent_of_the_mean_size": 5.7, "mean_absolute_difference_in_changes_between_members_as_percent_of_their_mean_size": 26.2}, "HSE06 against r²SCAN+rVV10": {"on_each_member's_sign": {"agree": 3, "disagree": 0}, "on_each_pair's_order": {"agree": 3, "disagree": 0}, "mean_difference": -0.863, "mean_absolute_difference_as_percent_of_the_mean_size": 22.4, "mean_absolute_difference_in_changes_between_members_as_percent_of_their_mean_size": 38.1}}}]}